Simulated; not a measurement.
{"property": "local vibrational modes of a defect", "host": "polar orthorhombic HfO₂", "formula": "HfO2", "defect": "La on a site of Hf paired with an interstitial H", "symbol": "La_Hf–H_i", "charge": "0", "space_group_of_the_host": "Pca2_1", "series": ["Local modes of an interstitial H paired with another defect, in polar orthorhombic HfO₂", "Local modes of La_Hf–H_i in polar orthorhombic HfO₂, by charge", "Local modes of La_Hf–H_i(0) across hosts"], "method": "Every value is calculated by DFT, and not measured, in the plane-wave PAW program VASP 6.6.1, and is in the meta-GGA r²SCAN unless it's under another method's name. The cell has 96 sites, on the lattice of r²SCAN in our DFT code, with one mean-value k-point, a cutoff of 500 eV and the PAW files H_GW, Hf_sv_GW, La_GW and O_GW_new. Each run began with a rough one in PBEsol. The form and spin that it starts from were the lowest at this charge in HSE06, in a search of many sites, shapes and spins in our DFT code, on an earlier build, in which this charge is stable for some Fermi levels. That leaves out states whose carrier spreads into the host's bands. Such a search misses a lower form in about 4% of cases. r²SCAN relaxed that start, and moved the light atom (H#1) by ±0.02 Å along three axes. The other force constants began as the perfect supercell's in r²SCAN, with guessed springs for new bonds. Those that a local mode needs were then calculated, by further moves along it, until at least 95% of it lay along calculated moves. That analysis is by our own code. To compare methods, the screened hybrid HSE06 and the GGAs PBEsol and RPBE were each set to relax the defect in that cell, and to move it there along the highest of those modes, up to three (only the highest of a degenerate set), allowing for a small change in their shape. All keep that one lattice. Each method's own would change its values. A stretch's anharmonic levels solve Schrödinger's equation on r²SCAN's curve along that mode alone. That leaves out its coupling to bends, rotation and the neighbours' own motion, which matters most for H between two atoms or in a strong hydrogen bond. There is no dispersion term, spin–orbit coupling, temperature or zero-point expansion of the lattice.", "lab_check": "For modes of H, r²SCAN passed a check against 43 measured lines, mostly stretches, in Si, Ge, III–V and II–VI compounds and oxides. Taking the anharmonic fundamental where one is given, it was 3.3% off on average and 12% at worst, and its changes between defects in one host were 15% off, with the right sign in all 61 that were over 3%. Ten of those stretches have only a harmonic value, which was 5% too high on average. With the same anharmonic shifts, HSE06 was about 4% off (mostly too high), PBEsol 6% (mostly too low) and RPBE 3%. Over both H and heavier atoms, 45 isotope shifts were 4.6% off. Most of the measured lines were read in abstracts, reviews and tables, and no mode in a gap of the host's bands was among them.", "known_error": "In 95 defects in oxides, nitrides and other crystals with wide gaps, a cell of about twice this size changed local modes by 0.5% on average and 2.6% at most, but for one that relaxed otherwise. A 2×2×2 k-mesh changed those of about 120 defects by 0.2% on average and 3% at most. Harder PAW files at 950 eV changed 115 defects' modes by 0.5% on average and 7% at most. Moving every atom changed three defects' by at most 0.2%. A mode near a band's edge can count as local in one cell and not in another, and one can be missed if it's weakly localised, above all in a gap, or if it lies mostly on a displaced neighbour. Under 1,000 cm⁻¹ HSE06's values, which come from its forces, are now and then rough. ", "definitions": "A local mode here lies outside the perfect crystal's phonon bands (over 1% above their top, or in a gap and 2.5% clear of them), and has at least 30% of its kinetic energy on the light atoms and their neighbours. The defect's other atoms may have modes of their own, which are given apart, and only where they were calculated and lie over 2% above the bands. The point group is that of the atoms within about 3 Å of the defect, to 0.05 Å. Modes that it makes degenerate are given as one, at their mean, since the cell's shape and its k-points can split them, and can lower the point group too. Wavenumbers are harmonic unless they're called anharmonic, and are for each element's commonest isotope. Whether a mode shows in infrared absorption or Raman scattering isn't calculated. A light atom's force constants and own wavenumbers are with every other atom held, along its three principal axes, and aren't lines of a spectrum. Its quartiles are those of the wavenumbers among which its kinetic energy along that axis is shared once all atoms move. Inside the host's bands these are rough, since they rest mostly on the perfect crystal's force constants, and are no sharp lines. A small v is a vacancy.", "structure_in_r²SCAN": {"shape": "One La lies on a 7-fold site of Hf, with 8 O at 2.20 to 2.95 Å and 1 H at 2.89 Å. One H lies between the sites, with 1 O at 0.97 Å. Those two atoms are 2.89 Å apart.", "point_group": "C1", "atoms_Å": {"H#1": "0.000 0.000 0.000", "O#2": "0.701 0.564 -0.369", "Hf#3": "0.390 -0.524 -2.310", "Hf#4": "-0.016 2.405 0.363", "La#5": "2.844 -0.383 0.382", "O#6": "-1.001 -1.344 -0.922"}, "largest_force_left_eV/Å": 0.008}, "electrons_in_r²SCAN": {"net_spin_μB": 0, "least_gap_within_one_spin_at_the_k_point_eV": 5.0, "energies_of_other_net_spins_above_it_unrelaxed_eV": {"2 μB": 5.02}}, "top_of_the_host's_phonon_bands_in_r²SCAN": "786 cm⁻¹, from the force constants of a perfect cell of 144 sites. Those lack the long-range field of the longest longitudinal optical waves, which may lie higher, or in a gap. Without that field a gap among the optical bands can also close, and a mode in it then isn't listed.", "local_modes": [{"r²SCAN_wavenumber_cm⁻¹": 3583, "degeneracy": 1, "lies": "356% above the host's phonon bands", "motion": "It mainly stretches O#2–H#1.", "shares_of_its_kinetic_energy": {"H#1": 0.94, "O#2": 0.06}, "moves_for_a_longest_of_1": {"H#1": "-0.72 -0.57 0.40", "O#2": "0.04 0.04 -0.02"}, "changes_of_bonds_with_those_moves": {"H#1–O#2": 1.06, "H#1–Hf#3": 0.38, "H#1–Hf#4": 0.5, "H#1–La#5": 0.58}, "isotopes_in_r²SCAN": [{"change": "D in place of H at H#1", "wavenumber_cm⁻¹": 2604, "shift_cm⁻¹": -978.9, "ratio_of_H's_to_D's": 1.376}, {"change": "¹⁸O in place of ¹⁶O at O#2", "wavenumber_cm⁻¹": 3572, "shift_cm⁻¹": -11.0}], "anharmonic_in_r²SCAN": {"fundamental_cm⁻¹": 3395, "change_from_the_harmonic_%": -5.2, "first_overtone_cm⁻¹": 6595, "fundamental_with_D_cm⁻¹": 2506, "ratio_of_H's_to_D's": 1.355, "change_in_O#2–H#1_in_Å_and_energy_in_eV": ["-0.254 2.918", "-0.127 0.497", "0.000 0.000", "0.127 0.268", "0.254 0.813", "0.380 1.406", "0.507 1.948"], "notes": ["Of the terms that are left out, the neighbours' giving way to its mean pull would by itself lower it by roughly 1%."]}, "by_method_cm⁻¹": {"r²SCAN": 3583, "HSE06": 3683, "PBEsol": 3357, "RPBE": 3492}, "methods'_range_as_%_of_their_mean": 9.2}, {"r²SCAN_wavenumber_cm⁻¹": 952, "degeneracy": 1, "lies": "21% above the host's phonon bands", "motion": "H#1 moves across its bond to O#2: a bend, or wag.", "shares_of_its_kinetic_energy": {"H#1": 0.92, "O#2": 0.04}, "moves_for_a_longest_of_1": {"H#1": "0.30 -0.77 -0.57", "O#2": "-0.02 0.04 0.03"}, "changes_of_bonds_with_those_moves": {"H#1–Hf#3": -0.76, "H#1–Hf#4": 0.85, "H#1–La#5": -0.32}, "isotopes_in_r²SCAN": [{"change": "D in place of H at H#1", "no_value": "It then mixes with other modes, or no longer counts as local."}, {"change": "¹⁸O in place of ¹⁶O at O#2", "wavenumber_cm⁻¹": 950, "shift_cm⁻¹": -2.2}], "by_method_cm⁻¹": {"r²SCAN": 952, "HSE06": 1001, "PBEsol": 927, "RPBE": 924}, "methods'_range_as_%_of_their_mean": 8.1}], "light_atoms_in_r²SCAN": [{"atom": "H#1", "neighbours_Å": {"O#2": 0.972, "Hf#3": 2.401, "Hf#4": 2.433, "La#5": 2.895}, "nearest_N_O_or_F_that_it_faces": "O#6, at 1.91 Å from it and 2.62 Å from O#2, with an angle of 127° at the H", "principal_axes": [{"axis": "-0.72 -0.57 0.40", "force_constant_eV/Å²": 45.0, "own_wavenumber_cm⁻¹": 3483, "quartiles_cm⁻¹": [3580, 3580, 3580]}, {"axis": "-0.30 0.77 0.56", "force_constant_eV/Å²": 3.18, "own_wavenumber_cm⁻¹": 927, "quartiles_cm⁻¹": [950, 950, 950]}, {"axis": "-0.63 0.28 -0.73", "force_constant_eV/Å²": 1.62, "own_wavenumber_cm⁻¹": 660, "quartiles_cm⁻¹": [660, 690, 730]}], "harmonic_zero_point_energy_saved_by_D_meV": 90}], "bonds_by_method_Å": {"H#1–O#2": {"r²SCAN": 0.972, "HSE06": 0.969, "PBEsol": 0.991, "RPBE": 0.979}, "H#1···O#6": {"r²SCAN": 1.913, "HSE06": 1.911, "PBEsol": 1.849, "RPBE": 1.894}}, "host_crystal": {"primitive_cell_Å": ["0.0000 5.0301 0.0000", "0.0000 0.0000 5.0588", "5.2461 0.0000 0.0000"], "supercell_matrices": {"96 sites": [[0, 0, 2], [1, 2, 0], [-2, 0, 1]]}}, "run_times": ["r²SCAN relaxation, force constants and local modes, in VASP, in the small cell (97 atoms): 4,001 s on 16 vCPUs (AMD EPYC).", "HSE06 relaxation and displacements, in VASP, in the small cell, begun again by direct minimisation as density mixing had failed (97 atoms): 38,275 s on 32 vCPUs (AMD EPYC).", "PBEsol relaxation and displacements, in VASP, in the small cell (97 atoms): 913 s on 16 vCPUs (AMD EPYC).", "RPBE relaxation and displacements, in VASP, in the small cell (97 atoms): 1,411 s on 16 vCPUs (AMD EPYC).", "r²SCAN single point at another spin, in VASP, in the small cell (97 atoms): 283 s on 32 vCPUs (Intel Xeon)."]}